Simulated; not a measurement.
{"property": "nucleation of a metal on a surface: a small cluster, flat against heaped", "metal": "Ta", "atoms": 5, "substrate": "TiN(111), with a full layer of O in the places of the next N", "series": ["Ta clusters on TiN(111), with a full layer of O in the places of the next N, by the number of atoms", "Clusters of 5 atoms on TiN(111), with a full layer of O in the places of the next N, by the metal", "Clusters of 5 Ta atoms, by the substrate"], "slab": "The slab was cut from the bulk crystal, with 7 atomic layers, of which 4 are Ti. The lowest 3 are held at the bulk's places. A held layer of O covers its back. Its cell has 108 atoms. The full, ordered layer is an idealised ending.", "method": "Plane-wave PAW DFT, with a dipole correction, a 3×3 k-mesh and 0.15 eV of Gaussian smearing, from which the energies are extrapolated to none. r²SCAN+rVV10 (cutoff 570 eV) chose the structures. RPBE (510 eV) and PBEsol (510 eV) relaxed those again wherever they give a value, with no wider search. All are on r²SCAN+rVV10's lattice. In the DFT code each final energy had a search for lower electronic states with collinear spins, which doesn't try every magnetic order. There is no spin–orbit, zero-point or thermal term, and no vibrations were calculated. The free atom is in each method's lowest state, which needn't be the real atom's.", "search": "The learned potentials PET-MAD-S v1.6.0 and PET-OMat-S v1.0.0 (with D3) and a third one relaxed 490 random, grown and altered starts, and any that split or came within 4.3 Å of its periodic image was dropped. r²SCAN+rVV10 at 450 eV on a 2×2 k-mesh shifted off Γ began to relax 24 of their low structures, and went on with 8, of which 5 had the full settings. A potential also chose some of the relaxations' steps, but every structure here ends on DFT's own forces (at most 0.06 eV/Å, or 0.08 in the other relaxed methods).", "definitions": "A cluster is heaped if an atom sits on top of others, or stands over 1.2 Å above one and clearly further from the slab, so an upright one counts. Any other is called flat, and can be tilted, puckered or even three-dimensional. Either may be a saddle. One under which a bond of the slab has parted counts apart, as reacted. Reactions, alloying and defects weren't searched for. But for their difference, the energies are of the lower of flat and heaped, and a positive binding is a gain.", "known_errors": "This method missed our own marks against measurements. In r²SCAN+rVV10, dimers' binding on metals had a median error of 47% (0.09 eV; always guessing the measured median gives 34%), too strong in 6 of 14, with the right sign in 10 of 11 changes over 0.1 eV. Lone atoms' binding, nearly all on metals, had a median error of 26% (0.53 eV; always guessing the measured median gives 15%), too strong in 21 of 26, with the right sign in 48 of 62 changes over 0.1 eV. Whether the flat cluster of six is the lower gave the observed wetting in 50 of 59 pairs, and wrongly said 'wets' in 9 and 'does not wet' in 0, while guessing that metals alone are wetted gets 50. No nitride, silica or passivated face was among these. A search of twice the effort from another seed, on 25 random pairs of this sort, ended over 0.1 eV lower for 8 of 129 structures and as much higher for 1 (by at most 1.2 eV, or 11% of that one's binding against free atoms). It found 6 forms that the first hadn't, and missed 3. With a denser mesh (and a metal one layer thicker) or a wider sheet, the binding per atom of 12 clusters of four against free atoms moved by at most 0.09 eV (2%). Heaped less flat moved by at most 0.11 eV (10% of its mean size), but for one case whose new search missed the lowest heap, by 2.0 eV.", "doubts": ["Some of these results are doubtful; see the notes after them."], "note": "Its flat form's atoms differ in height by 0.9 Å, so that form isn't a level layer.", "energies_eV": {"heaped less flat, for the whole cluster (positive if flat is lower)": {"r²SCAN+rVV10": -1.04}, "binding per atom, against lone adatoms": {"r²SCAN+rVV10": 0.12, "RPBE": 0.0, "PBEsol": -0.12}, "energy per atom over the bulk metal": {"r²SCAN+rVV10": 2.35, "RPBE": 2.2, "PBEsol": 2.27}, "binding per atom, against free atoms": {"r²SCAN+rVV10": 5.95, "RPBE": 5.28, "PBEsol": 6.66}, "binding against two clusters, of 3 and 2 atoms": {"r²SCAN+rVV10": 3.12, "RPBE": 2.96, "PBEsol": 3.48}}, "agreement_on_the_sign": {"binding per atom, against lone adatoms": "the methods disagree"}, "changes_of_form": ["In RPBE the flat cluster reacted with the surface.", "In PBEsol the flat cluster reacted with the surface."], "reacted_over_the_lowest_intact_in_r²SCAN+rVV10_eV": -4.58, "structures_in_r²SCAN+rVV10": {"surface_cell_ang": [[10.35, 0.0], [-5.17, 8.96]], "flat": {"shape": "planar", "raised_atoms": 0, "distances_between_neighbours_ang": [2.44, 2.52, 2.65, 2.7, 2.74, 2.96, 3.36], "each_atom's_nearest_in_the_slab_ang": ["O 1.97", "O 2.01", "O 2.09, O 2.18, O 2.31", "O 2.07, O 2.18", "O 1.93, O 2.02, O 2.14"], "heights_over_the_clean_slab's_highest_atom_but_H_ang": [2.05, 2.1, 1.39, 1.69, 1.19], "largest_move_of_a_slab_atom_but_H_ang": 0.43, "bader_charge_e": 4.02, "atoms'_Hirshfeld_moments_muB": [0.5, 0.2, 0.0, 0.1, 0.1], "moment_of_the_cell_muB": 0.9, "work_function_eV": 3.65, "binding_within_the_cluster_lifted_off_and_frozen_eV": 16.41, "binding_of_that_frozen_cluster_to_the_slab_eV": 12.31, "distance_to_its_periodic_image_ang": 5.0, "atoms_from_its_middle_ang": ["Ta -2.32 -1.39 0.37", "Ta 0.02 -2.07 0.42", "Ta 1.59 0.01 -0.30", "Ta -0.95 0.69 0.01", "Ta 1.67 2.75 -0.49"], "nearest_slab_atoms_ang": ["O -0.01 3.07 -1.40", "O -2.54 -1.55 -1.59", "O 0.10 -2.90 -1.41", "O 3.00 1.50 -1.37", "O 0.04 0.06 -1.70", "O 2.66 4.38 -1.45", "O 2.70 -1.39 -1.53", "O -2.33 1.47 -1.49", "Ti 1.05 1.56 -2.62", "Ti 0.95 4.54 -2.69", "Ti 0.99 -1.52 -2.72", "Ti 3.64 2.99 -2.66", "Ti -1.67 0.00 -2.78", "Ti 3.64 0.02 -2.66", "N 1.85 3.00 -3.86"]}, "heaped": {"shape": "three-dimensional", "raised_atoms": 1, "distances_between_neighbours_ang": [2.55, 2.56, 2.61, 2.63, 2.65, 2.75, 2.79, 2.99], "each_atom's_nearest_in_the_slab_ang": ["O 2.00", "O 2.06, O 2.13", "O 3.40", "O 2.00", "O 2.05, O 2.06, O 2.13"], "heights_over_the_clean_slab's_highest_atom_but_H_ang": [2.07, 1.57, 3.45, 2.02, 1.29], "largest_move_of_a_slab_atom_but_H_ang": 0.27, "bader_charge_e": 3.3, "atoms'_Hirshfeld_moments_muB": [0.1, 0.6, 0.3, -0.1, 0.2], "moment_of_the_cell_muB": 1.1, "work_function_eV": 3.41, "binding_within_the_cluster_lifted_off_and_frozen_eV": 19.78, "binding_of_that_frozen_cluster_to_the_slab_eV": 9.97, "distance_to_its_periodic_image_ang": 6.7, "atoms_from_its_middle_ang": ["Ta 0.41 -1.92 -0.01", "Ta 1.86 0.19 -0.51", "Ta 0.15 0.49 1.37", "Ta -1.77 -0.58 -0.06", "Ta -0.64 1.82 -0.79"], "nearest_slab_atoms_ang": ["O 0.30 -2.54 -1.90", "O -2.31 -1.06 -1.93", "O 0.51 0.63 -2.01", "O -2.38 2.09 -1.85", "O 0.28 3.39 -1.89", "O 2.95 -0.95 -1.94", "O 2.86 1.89 -1.96", "Ti -1.42 0.50 -3.00", "Ti 1.18 -1.06 -3.09", "Ti -1.44 3.54 -3.09", "Ti 1.26 2.07 -3.20", "Ti 3.83 0.51 -3.08"]}, "reacted": {"shape": "planar", "distances_between_neighbours_ang": [2.67, 2.73, 2.83, 2.87, 2.9, 2.97, 3.09], "each_atom's_nearest_in_the_slab_ang": ["O 1.95, O 2.02, O 2.11", "O 1.93, O 2.04, O 2.08", "O 2.07, O 2.08, O 2.11", "O 2.16, O 2.25", "O 1.98, O 1.98, O 2.00"], "heights_over_the_clean_slab's_highest_atom_but_H_ang": [1.41, 1.64, 1.2, 0.97, 1.21], "slab_bonds_parted": {"O–Ti": 6}, "largest_move_of_a_slab_atom_but_H_ang": 3.15, "bader_charge_e": 5.29, "atoms'_Hirshfeld_moments_muB": [0.0, 0.0, 0.0, 0.0, 0.0], "moment_of_the_cell_muB": 0.0, "work_function_eV": 3.58, "distance_to_its_periodic_image_ang": 5.4, "atoms_from_its_middle_ang": ["Ta -2.11 -2.24 0.12", "Ta 0.47 -0.92 0.35", "Ta 0.45 2.02 -0.08", "Ta -1.84 0.38 -0.32", "Ta 3.03 0.76 -0.07"], "nearest_slab_atoms_ang": ["O -0.54 -2.28 1.28", "O 3.98 -0.66 -1.07", "O 1.48 0.71 1.16", "O 3.90 2.24 -1.08", "O -1.39 -3.65 -1.14", "O 1.20 -2.15 -1.10", "O -1.34 2.45 -1.04", "O 1.17 3.74 -1.07", "O -3.86 -2.27 -1.05", "O -3.78 0.83 -1.14", "Ti -0.44 0.84 -2.39", "Ti -3.02 -0.72 -2.30", "Ti 2.12 -0.58 -2.18", "Ti 2.10 2.23 -2.20", "Ti -0.54 -2.07 -2.22", "Ti 4.86 0.82 -2.32", "Ti -3.12 -3.74 -2.30", "Ti -0.51 3.87 -2.29", "Ti -3.05 2.38 -2.28", "N -2.19 0.85 -3.53", "N 3.03 0.82 -3.47"]}}, "lone_adatom": {"binding_against_the_free_atom_eV": {"r²SCAN+rVV10": 5.83, "RPBE": 5.28, "PBEsol": 6.78}, "in_r²SCAN+rVV10": {"each_atom's_nearest_in_the_slab_ang": ["O 1.94, O 1.94, O 1.94"], "heights_over_the_clean_slab's_highest_atom_but_H_ang": [1.0], "largest_move_of_a_slab_atom_but_H_ang": 0.29, "bader_charge_e": 1.64, "atoms'_Hirshfeld_moments_muB": [0.4], "moment_of_the_cell_muB": 0.4, "work_function_eV": 4.44}}, "free_atom's_unpaired_electrons": {"r²SCAN+rVV10": 3.0, "RPBE": 3.0, "PBEsol": 3.0}, "bulk_metal_cohesive_energy_eV": {"r²SCAN+rVV10": 8.3, "RPBE": 7.48, "PBEsol": 8.93}, "clean_slab_in_r²SCAN+rVV10": {"work_function_eV": 5.64}, "other_runs": "Those of the lone adatom, the clean slab and the other references are in this pair's record of two atoms, and each smaller cluster's in its own.", "notes_on_the_results": {"doubts": ["With 4 Ta, a heaped structure that was about 1.1 eV lower on the rough settings didn't keep that form as it was relaxed further. So the heaped one that is left lies high, and the energies that would rest on it are left out.", "With 4 and 5 Ta a learned potential gave a lower structure that came too near its periodic image, such as an endless chain, so a larger cell may hold a lower and longer shape.", "With 2, 3, 4 and 5 Ta a reacted structure lies lower in r²SCAN+rVV10, so the intact ones that the energies use are only metastable."]}, "run_times": ["relaxations with a learned potential, and not DFT, 5 runs (113 atoms): 1 to 26 s each on one shared H100.", "search for a cluster's structures on the learned potential PET-MAD-S v1.6.0 (113 atoms): 581 s on 8 vCPUs (Intel Xeon).", "search for a cluster's structures on the learned potential PET-OMat-S v1.0.0 (113 atoms): 409 s on 8 vCPUs (Intel Xeon).", "r²SCAN+rVV10 points of a first look at a cluster, in the DFT code, 14 runs (113 atoms): 108 to 333 s each on 8 vCPUs (AMD EPYC, AMD EPYC 9755, Intel Xeon).", "r²SCAN+rVV10 points of a first look at a cluster (first steps chosen on PET-MAD-S v1.6.0, corrected to them), in the DFT code, 6 runs (113 atoms): 99 to 375 s each on 8 vCPUs (AMD EPYC, Intel Xeon).", "r²SCAN+rVV10 points of a first look at a cluster (first steps chosen on PET-OMat-S v1.0.0, corrected to them), in the DFT code, 4 runs (113 atoms): 115 to 371 s each on 8 vCPUs (AMD EPYC, AMD EPYC 9755, Intel Xeon).", "r²SCAN+rVV10 points that relax a cluster (first steps chosen on PET-MAD-S v1.6.0, corrected to them), in the DFT code, 2 runs (113 atoms): 423 to 1,142 s each on 8 vCPUs (Intel Xeon).", "r²SCAN+rVV10 points that relax a cluster (first steps chosen on PET-OMat-S v1.0.0, corrected to them), in the DFT code (113 atoms): 335 s on 8 vCPUs (Intel Xeon).", "r²SCAN+rVV10 points that relax a cluster, with the search for lower states, in the DFT code, 5 runs (113 atoms): 1,912 to 7,293 s each on 32 vCPUs (AMD EPYC 9755, Intel Xeon).", "r²SCAN+rVV10 points that relax a cluster, with the search for lower states (first steps chosen on PET-MAD-S v1.6.0, corrected to them), in the DFT code (113 atoms): 3,510 s on 32 vCPUs (AMD EPYC 9755).", "RPBE points that relax a cluster, with the search for lower states (first steps chosen on PET-MAD-S v1.6.0, corrected to them), in the DFT code (113 atoms): 1,841 s on 32 vCPUs (AMD EPYC 9755).", "PBEsol points that relax a cluster, with the search for lower states (first steps chosen on PET-MAD-S v1.6.0, corrected to them), in the DFT code (113 atoms): 1,554 s on 32 vCPUs (AMD EPYC 9755).", "r²SCAN+rVV10 single points of a cluster lifted off its slab, with the search for lower states, in the DFT code, 2 runs (5 atoms): 1,210 to 1,868 s each on 8 vCPUs (AMD EPYC 9755).", "RPBE points that relax a cluster, with the search for lower states, in the DFT code (113 atoms): 2,468 s on 32 vCPUs (AMD EPYC 9755).", "PBEsol points that relax a cluster, with the search for lower states, in the DFT code (113 atoms): 2,874 s on 32 vCPUs (AMD EPYC 9755)."]}